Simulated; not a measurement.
{"material": "P-6m2 MoP(10-10) on P4₁2₁2 TeO₂(110)", "family": "metals on semiconductors and insulators", "design": {"substrate": "TeO2", "film": "MoP", "fit": 1}, "method": "One abrupt interface between two stoichiometric slabs in vacuum, at 0 K, with the film strained to the substrate. Indices are on the axes of each space group's standard setting. Each crystal was relaxed beforehand in r²SCAN+rVV10 in VASP. The learned potential PET-MAD ranked its faces and endings, and with D3 chose the arrangement, and but for magnetic metals and some other magnets set the film's thinning and inner displacements and each slab's far face, which DFT holds as they are. r²SCAN+rVV10 in our DFT code (PAW, 480 eV, dipole correction) relaxed up to 6 Å on each side of the interface, and the same atoms of each slab alone, for up to three pairs of endings. The values are those of the pair with the highest work of separation less the cost of its two cuts, which is the potential's less what the bare slabs gain in DFT. Band edges are those of the unstrained bulk crystals in HSE06, plus any spin–orbit shift from r²SCAN in VASP, lined up by the atoms' potentials in each slab's middle, and followed to the interface along any field there.", "check_against_measurements": {"summary": "The barriers were compared with published measurements on 249 pairs, whatever face was measured and with a pair's two barriers related by its measured gap, and were 0.45 eV off for electrons and 0.53 for holes (root mean square), with the largest misses on wide gaps. Their differences between two substrates under one metal beat predicting none, though for electrons only narrowly without the gaps of over 5 eV, but those between two metals on one substrate didn't: they were 0.44 eV off against 0.38, though 70% of those measured at 0.2 eV or more had the right sign. The works were compared with those of 62 pairs, mostly from liquid drops on ceramics or glass and then raised by 28% (the median by which the solid metals' calculated surface energies exceed their liquids' measured surface tensions), and were 0.76 J/m² too high on average, most of all on nitrides, SiC and diamond, and their differences were worse than predicting none (1.04 against 0.54 J/m²). The dipole is unchecked. Where two metals' barriers were calculated to differ by 0.65 eV or more, the measured difference was typically a third of that, so a ranking of metals is the calculation's, and may not hold in real contacts. The 25 electron barriers that were calculated at 0.6 eV or less, with 1.5 eV or more for holes, were 0.5 eV too low on average. About a fifth of the library was added after this comparison: most of its magnets, ordered alloys and semimetals, every crystal of over 24 atoms, and those with Pr, Nd or a noble gas. Eleven electron barriers with those metals, seven of them Cr's, were then 0.77 eV off, or 0.43 without Cr on BN, which was 2.2 eV too low. Three more were stopped unfinished.", "properties": {"electron barrier": {"bar": "missed, with an error in a change of substrate of 0.63 eV, against a bar of 0.40 and 1.31 for predicting no change", "least_change_taken_as_resolved": "0.65 eV"}, "hole barrier": {"bar": "missed, with an error in a change of substrate of 0.80 eV, against a bar of 0.40 and 1.71 for predicting no change", "least_change_taken_as_resolved": "0.8 eV"}}, "failed": {"a barrier's change between two metals on one substrate": "an error of 0.44 eV, against a bar of 0.40 and 0.38 for predicting no change", "work of separation": "an error in a change of 1.04 J/m², against a bar of 0.45 and 0.54 for predicting no change"}}, "known_limit": "Against measurements of liquid metals on crystals with a gap, this method's works of separation did worse than predicting no change. They are those of ideal, clean faces, and can be many times the measured ones, above all on diamond, SiC and nitrides.", "warnings": ["Nothing tests how far the two crystals would react in time, or whether this interface could be grown. Other faces, endings or oxygen contents can give very different values."], "caution": "Some of these results are doubtful; see the notes after them.", "substrate": {"formula": "TeO2", "space_group": "P4_12_12", "lattice_lengths_A": [4.776, 4.776, 7.6], "face": "(110)", "cells_in_the_ending": 1, "outer_planes_before_relaxing": "Te₂, O₂ at 0.4 Å, O₂ at 1.3 Å, O₂ at 2.0 Å (the cut goes through a plane of Te₄, and leaves it partly filled, with Te₂)", "on_the_relaxed_bare_face": "each element's outermost atom lies at a depth of 0.0 Å for O and 0.4 Å for Te", "hse06_gap_eV": 4.13, "r2scan_rvv10_gap_without_spin_orbit_coupling_eV": 3.46, "spin_orbit_coupling_included": true, "bare_ionisation_energy_eV": 6.09, "bare_electron_affinity_eV": 1.97}, "film": {"formula": "MoP", "space_group": "P-6m2", "lattice_lengths_A": [3.229, 3.229, 3.18], "face": "(10-10)", "cells_in_the_ending": 1, "outer_planes_before_relaxing": "P, Mo at 0.9 Å, P at 2.8 Å", "on_the_relaxed_bare_face": "each element's outermost atom lies at a depth of 0.0 Å for P and 1.0 Å for Mo", "note": "The lattice lengths are the unstrained crystal's, and the bare levels the strained film's.", "bare_work_function_eV": 5.4}, "fit": "10 cells of MoP(10-10) on 2 of TeO₂(110), with [1-210] along [1-10], in 102.7 Å² and 244 atoms; the film is strained by +4.6% and −4.4% in the plane and +0.5% along its normal", "values": {"electron_barrier_eV": 2.54, "hole_barrier_eV": 1.58, "work_of_separation_J_per_m2": 0.69, "shortest_distance_across_A": 1.51, "interface_dipole_eV": 0.89}, "standard_errors": {}, "definitions": {"electron_barrier_eV": "The substrate's conduction edge less the Fermi level.", "hole_barrier_eV": "The Fermi level less the substrate's valence edge.", "work_of_separation_J_per_m2": "The energy to part the interface into two relaxed slabs, with the film still strained.", "shortest_distance_across_A": "The shortest distance between an atom of the substrate and one of the film.", "interface_dipole_eV": "How far joining raises the film's levels against the substrate's, from where a common vacuum level puts them."}, "search": ["the learned potential PET-MAD, with D3's dispersion, relaxed 32 placings of 2 pairs of endings, and has a work of separation of 0.88 J/m² for this one", "TeO₂ ends, before relaxing and in one cell of its face, in Te₂, O₂ at 0.4 Å, O₂ at 1.3 Å, O₂ at 2.0 Å (the cut goes through a plane of Te₄, and leaves it partly filled, with Te₂)", "MoP ends, before relaxing and in one cell of its face, in P, Mo at 0.9 Å, P at 2.8 Å"], "other_endings": ["in the same DFT with TeO₂ ending in O, Te₂ at 0.5 Å, O at 0.8 Å, O₂ at 1.7 Å (the cut goes through a plane of TeO₂, and leaves it partly filled, with O), which ranks 0.20 J/m² behind: electron barrier 2.18 eV, hole barrier 1.95 eV, dipole +0.84 eV and work of separation 0.56 J/m², with a bare ionisation energy of 6.51 eV for TeO₂ and P–O nearest across (its joined cell's furthest atom, of O, moved 0.97 Å)"], "bonding": "shortest distance across 1.51 Å (P–O, the film's atom first); contacts within 1.17 times their covalent radii and 0.7 Å of both atoms' shortest: P–O 2.9 per nm² at 1.51–1.60 Å, P–Te 1.9 per nm² at 2.55–2.80 Å", "structure": {"cell_A": [[6.754, 0.0, 0.0], [0.0, 15.2, 0.0], [0.0, 0.0, 48.0]], "symbols": "Te Te O O O O O O O O Te Te Te Te O O O O O O O O Te Te Te Te O O O O O O O O Te Te Te Te O O O O O O O O Te Te Te Te O O O O O O O O Te Te Te Te O O O O O O O O Te Te Te Te O O O O O O O O Te Te Te Te O O O O O O O O Te Te Te Te O O O O O O O O Te Te Te Te O O O O O O O O Te Te Te Te O O O O O O O O Te Te Te Te O O O O O O O O Te Te Mo P Mo P Mo P Mo P Mo P Mo P Mo P Mo P Mo P Mo P Mo P Mo P Mo P Mo P Mo P Mo P Mo P Mo P Mo P Mo P Mo P Mo P Mo P Mo P Mo P Mo P Mo P Mo P Mo P Mo P Mo P Mo P Mo P Mo P Mo P Mo P Mo P Mo P Mo P Mo P Mo P Mo P Mo P Mo P Mo P Mo P Mo P Mo P Mo P Mo P", "substrate_atoms": 144, "positions_from_the_learned_potential_A": [[3.28, 1.98, 7.03], [0.07, 0.45, 7.03], [2.22, 8.05, 7.29], [4.8, 1.0, 6.56], [0.13, 1.95, 8.14], [6.41, 6.65, 8.16], [2.91, 5.32, 8.9], [3.73, 2.4, 8.84], [1.33, 3.46, 9.99], [5.44, 4.39, 9.65], [3.36, 4.0, 10.07], [0.11, 2.04, 10.27], [6.61, 5.78, 10.16], [3.36, 15.17, 10.36], [5.36, 7.1, 10.72], [1.27, 0.55, 10.43], [3.7, 1.39, 11.58], [2.87, 6.18, 11.56], [6.36, 5.15, 12.2], [0.43, 2.32, 12.34], [4.71, 3.31, 13.21], [2.04, 4.29, 13.21], [0.0, 3.8, 13.46], [3.53, 1.9, 13.61], [3.22, 5.7, 13.61], [0.0, 0.0, 13.77], [2.04, 7.11, 14.02], [4.71, 0.49, 14.02], [0.41, 1.41, 14.95], [6.35, 6.19, 14.95], [2.97, 5.21, 15.65], [3.78, 2.39, 15.65], [1.34, 3.31, 16.58], [5.42, 4.29, 16.58], [3.38, 3.8, 16.84], [0.15, 1.9, 16.99], [6.6, 5.7, 16.99], [3.38, 0.0, 17.14], [5.42, 7.11, 17.4], [1.34, 0.49, 17.4], [3.78, 1.41, 18.33], [2.97, 6.19, 18.33], [6.35, 5.21, 19.03], [0.41, 2.39, 19.03], [4.71, 3.31, 19.96], [2.04, 4.29, 19.96], [0.0, 3.8, 20.21], [3.53, 1.9, 20.37], [3.22, 5.7, 20.37], [0.0, 0.0, 20.52], [2.04, 7.11, 20.77], [4.71, 0.49, 20.77], [0.43, 1.37, 21.74], [6.39, 6.15, 21.69], [2.92, 5.22, 22.38], [3.76, 2.37, 22.4], [1.36, 3.3, 23.27], [5.37, 4.27, 23.14], [3.34, 3.8, 23.59], [0.15, 1.92, 23.8], [6.43, 5.72, 23.77], [3.41, 0.24, 23.94], [5.29, 7.19, 24.0], [1.34, 0.55, 24.32], [3.86, 1.68, 25.01], [3.03, 6.68, 25.68], [5.69, 5.12, 25.65], [0.41, 2.69, 25.74], [3.95, 4.75, 27.86], [0.39, 4.59, 27.81], [5.81, 3.58, 26.72], [2.25, 7.49, 27.43], [3.28, 9.58, 7.03], [0.07, 8.05, 7.03], [2.22, 0.45, 7.29], [4.8, 8.6, 6.56], [0.13, 9.55, 8.14], [6.41, 14.25, 8.16], [2.91, 12.92, 8.9], [3.73, 10.0, 8.84], [1.33, 11.06, 9.99], [5.44, 11.99, 9.65], [3.36, 11.6, 10.07], [0.11, 9.64, 10.27], [6.61, 13.38, 10.16], [3.36, 7.57, 10.36], [5.36, 14.7, 10.72], [1.27, 8.15, 10.43], [3.7, 8.99, 11.58], [2.87, 13.78, 11.56], [6.36, 12.75, 12.2], [0.43, 9.92, 12.34], [4.71, 10.91, 13.21], [2.04, 11.89, 13.21], [0.0, 11.4, 13.46], [3.53, 9.5, 13.61], [3.22, 13.3, 13.61], [0.0, 7.6, 13.77], [2.04, 14.71, 14.02], [4.71, 8.09, 14.02], [0.41, 9.01, 14.95], [6.35, 13.79, 14.95], [2.97, 12.81, 15.65], [3.78, 9.99, 15.65], [1.34, 10.91, 16.58], [5.42, 11.89, 16.58], [3.38, 11.4, 16.84], [0.15, 9.5, 16.99], [6.6, 13.3, 16.99], [3.38, 7.6, 17.14], [5.42, 14.71, 17.4], [1.34, 8.09, 17.4], [3.78, 9.01, 18.33], [2.97, 13.79, 18.33], [6.35, 12.81, 19.03], [0.41, 9.99, 19.03], [4.71, 10.91, 19.96], [2.04, 11.89, 19.96], [0.0, 11.4, 20.21], [3.53, 9.5, 20.37], [3.22, 13.3, 20.37], [0.0, 7.6, 20.52], [2.04, 14.71, 20.77], [4.71, 8.09, 20.77], [0.42, 8.99, 21.74], [6.36, 13.72, 21.63], [2.93, 12.79, 22.38], [3.74, 9.99, 22.37], [1.3, 10.9, 23.42], [5.41, 11.88, 23.22], [3.33, 11.37, 23.62], [0.02, 9.53, 23.78], [6.53, 13.34, 23.69], [3.25, 7.79, 24.1], [5.43, 14.88, 23.89], [1.16, 8.15, 24.37], [3.7, 9.37, 24.95], [3.17, 14.04, 25.32], [5.91, 13.0, 25.63], [0.09, 10.17, 25.84], [3.99, 10.86, 27.85], [1.66, 12.31, 26.67], [6.51, 11.69, 26.86], [2.28, 14.12, 27.06], [2.09, 0.13, 41.44], [0.41, 1.65, 40.76], [0.41, 0.13, 38.84], [5.48, 1.64, 37.91], [2.1, 0.12, 36.02], [0.41, 1.64, 35.09], [0.41, 0.12, 33.22], [5.47, 1.62, 32.29], [5.44, 0.13, 30.39], [0.39, 1.64, 29.37], [5.47, 0.13, 41.44], [3.78, 1.65, 40.76], [3.79, 0.13, 38.84], [2.1, 1.64, 37.91], [5.48, 0.12, 36.02], [3.79, 1.64, 35.09], [3.78, 0.12, 33.22], [2.1, 1.65, 32.3], [2.1, 0.13, 30.45], [3.76, 1.64, 29.37], [2.09, 3.17, 41.44], [0.41, 4.69, 40.76], [0.41, 3.17, 38.84], [5.48, 4.68, 37.91], [2.1, 3.16, 36.02], [0.41, 4.68, 35.09], [0.4, 3.17, 33.21], [5.48, 4.69, 32.27], [5.45, 3.13, 30.46], [0.39, 4.61, 29.44], [5.47, 3.17, 41.44], [3.78, 4.69, 40.76], [3.79, 3.17, 38.84], [2.1, 4.68, 37.91], [5.48, 3.16, 36.02], [3.79, 4.68, 35.09], [3.79, 3.16, 33.21], [2.1, 4.67, 32.27], [2.1, 3.12, 30.42], [3.8, 4.67, 29.38], [2.09, 6.21, 41.44], [0.41, 7.73, 40.76], [0.41, 6.21, 38.84], [5.48, 7.73, 37.91], [2.1, 6.2, 36.02], [0.41, 7.72, 35.09], [0.42, 6.2, 33.2], [5.48, 7.72, 32.29], [5.49, 6.22, 30.42], [0.4, 7.76, 29.47], [5.47, 6.21, 41.44], [3.78, 7.73, 40.76], [3.79, 6.21, 38.84], [2.1, 7.73, 37.91], [5.48, 6.2, 36.02], [3.79, 7.72, 35.09], [3.78, 6.2, 33.2], [2.1, 7.71, 32.29], [2.08, 6.21, 30.38], [3.8, 7.72, 29.45], [2.09, 9.25, 41.44], [0.41, 10.77, 40.76], [0.41, 9.25, 38.84], [5.48, 10.77, 37.91], [2.1, 9.24, 36.02], [0.41, 10.76, 35.09], [0.41, 9.24, 33.21], [5.48, 10.77, 32.28], [5.46, 9.24, 30.43], [0.43, 10.72, 29.49], [5.47, 9.25, 41.44], [3.78, 10.77, 40.76], [3.79, 9.25, 38.84], [2.1, 10.77, 37.91], [5.48, 9.24, 36.02], [3.79, 10.76, 35.09], [3.79, 9.24, 33.2], [2.1, 10.77, 32.29], [2.13, 9.23, 30.45], [3.8, 10.79, 29.36], [2.09, 12.29, 41.44], [0.41, 13.81, 40.76], [0.41, 12.29, 38.84], [5.48, 13.81, 37.91], [2.1, 12.28, 36.02], [0.41, 13.8, 35.09], [0.4, 12.29, 33.21], [5.48, 13.82, 32.28], [5.49, 12.32, 30.44], [0.43, 13.85, 29.39], [5.47, 12.29, 41.44], [3.78, 13.81, 40.76], [3.79, 12.29, 38.84], [2.1, 13.81, 37.91], [5.48, 12.28, 36.02], [3.79, 13.8, 35.09], [3.8, 12.29, 33.21], [2.1, 13.8, 32.3], [2.08, 12.29, 30.44], [3.74, 13.79, 29.41]], "relaxed_positions_A": [[3.28, 1.98, 7.03], [0.07, 0.45, 7.03], [2.22, 8.05, 7.29], [4.8, 1.0, 6.56], [0.13, 1.95, 8.14], [6.41, 6.65, 8.16], [2.91, 5.32, 8.9], [3.73, 2.4, 8.84], [1.33, 3.46, 9.99], [5.44, 4.39, 9.65], [3.36, 4.0, 10.07], [0.11, 2.04, 10.27], [6.61, 5.78, 10.16], [3.36, 15.17, 10.36], [5.36, 7.1, 10.72], [1.27, 0.55, 10.43], [3.7, 1.39, 11.58], [2.87, 6.18, 11.56], [6.36, 5.15, 12.2], [0.43, 2.32, 12.34], [4.71, 3.31, 13.21], [2.04, 4.29, 13.21], [0.0, 3.8, 13.46], [3.53, 1.9, 13.61], [3.22, 5.7, 13.61], [0.0, 0.0, 13.77], [2.04, 7.11, 14.02], [4.71, 0.49, 14.02], [0.41, 1.41, 14.95], [6.35, 6.19, 14.95], [2.97, 5.21, 15.65], [3.78, 2.39, 15.65], [1.34, 3.31, 16.58], [5.42, 4.29, 16.58], [3.38, 3.8, 16.84], [0.15, 1.9, 16.99], [6.6, 5.7, 16.99], [3.38, 0.0, 17.14], [5.42, 7.11, 17.4], [1.34, 0.49, 17.4], [3.78, 1.41, 18.33], [2.97, 6.19, 18.33], [6.35, 5.21, 19.03], [0.41, 2.39, 19.03], [4.71, 3.31, 19.96], [2.04, 4.29, 19.96], [0.0, 3.8, 20.21], [3.53, 1.9, 20.37], [3.22, 5.7, 20.37], [0.0, 0.0, 20.52], [2.04, 7.11, 20.77], [4.71, 0.49, 20.77], [0.43, 1.36, 21.75], [6.38, 6.17, 21.71], [2.94, 5.24, 22.41], [3.75, 2.36, 22.43], [1.37, 3.31, 23.28], [5.37, 4.27, 23.14], [3.35, 3.83, 23.59], [0.19, 1.91, 23.78], [6.44, 5.72, 23.74], [3.51, 0.29, 23.93], [5.32, 7.2, 24.04], [1.43, 0.6, 24.32], [3.96, 1.67, 25.06], [3.06, 6.68, 25.65], [5.66, 5.08, 25.64], [0.41, 2.69, 25.75], [3.86, 4.67, 27.85], [0.32, 4.54, 27.84], [5.76, 3.54, 26.66], [2.27, 7.4, 27.34], [3.28, 9.58, 7.03], [0.07, 8.05, 7.03], [2.22, 0.45, 7.29], [4.8, 8.6, 6.56], [0.13, 9.55, 8.14], [6.41, 14.25, 8.16], [2.91, 12.92, 8.9], [3.73, 10.0, 8.84], [1.33, 11.06, 9.99], [5.44, 11.99, 9.65], [3.36, 11.6, 10.07], [0.11, 9.64, 10.27], [6.61, 13.38, 10.16], [3.36, 7.57, 10.36], [5.36, 14.7, 10.72], [1.27, 8.15, 10.43], [3.7, 8.99, 11.58], [2.87, 13.78, 11.56], [6.36, 12.75, 12.2], [0.43, 9.92, 12.34], [4.71, 10.91, 13.21], [2.04, 11.89, 13.21], [0.0, 11.4, 13.46], [3.53, 9.5, 13.61], [3.22, 13.3, 13.61], [0.0, 7.6, 13.77], [2.04, 14.71, 14.02], [4.71, 8.09, 14.02], [0.41, 9.01, 14.95], [6.35, 13.79, 14.95], [2.97, 12.81, 15.65], [3.78, 9.99, 15.65], [1.34, 10.91, 16.58], [5.42, 11.89, 16.58], [3.38, 11.4, 16.84], [0.15, 9.5, 16.99], [6.6, 13.3, 16.99], [3.38, 7.6, 17.14], [5.42, 14.71, 17.4], [1.34, 8.09, 17.4], [3.78, 9.01, 18.33], [2.97, 13.79, 18.33], [6.35, 12.81, 19.03], [0.41, 9.99, 19.03], [4.71, 10.91, 19.96], [2.04, 11.89, 19.96], [0.0, 11.4, 20.21], [3.53, 9.5, 20.37], [3.22, 13.3, 20.37], [0.0, 7.6, 20.52], [2.04, 14.71, 20.77], [4.71, 8.09, 20.77], [0.41, 8.97, 21.76], [6.35, 13.72, 21.63], [2.94, 12.81, 22.4], [3.74, 9.99, 22.39], [1.32, 10.91, 23.42], [5.42, 11.89, 23.23], [3.36, 11.39, 23.61], [0.07, 9.53, 23.78], [6.56, 13.33, 23.65], [3.31, 7.84, 24.09], [5.5, 14.88, 23.91], [1.22, 8.17, 24.37], [3.78, 9.34, 25.01], [3.28, 14.08, 25.33], [5.97, 12.98, 25.63], [0.14, 10.2, 25.86], [3.97, 10.83, 27.87], [1.72, 12.37, 26.68], [6.58, 11.72, 26.86], [2.3, 14.18, 26.97], [2.03, 0.08, 41.43], [0.35, 1.6, 40.75], [0.35, 0.08, 38.83], [5.42, 1.6, 37.9], [2.04, 0.08, 36.01], [0.35, 1.59, 35.09], [0.35, 0.07, 33.2], [5.42, 1.59, 32.3], [5.38, 0.08, 30.39], [0.33, 1.56, 29.37], [5.41, 0.08, 41.43], [3.72, 1.6, 40.75], [3.73, 0.08, 38.83], [2.04, 1.6, 37.9], [5.42, 0.08, 36.01], [3.73, 1.59, 35.09], [3.72, 0.08, 33.2], [2.04, 1.61, 32.31], [2.02, 0.1, 30.43], [3.7, 1.57, 29.33], [2.03, 3.12, 41.43], [0.35, 4.64, 40.75], [0.35, 3.12, 38.83], [5.42, 4.64, 37.9], [2.04, 3.12, 36.01], [0.35, 4.63, 35.09], [0.34, 3.11, 33.2], [5.42, 4.63, 32.28], [5.39, 3.08, 30.43], [0.33, 4.55, 29.44], [5.41, 3.12, 41.43], [3.72, 4.64, 40.75], [3.73, 3.12, 38.83], [2.04, 4.64, 37.9], [5.42, 3.12, 36.01], [3.73, 4.63, 35.09], [3.74, 3.11, 33.2], [2.04, 4.61, 32.26], [2.04, 3.07, 30.41], [3.75, 4.59, 29.37], [2.03, 6.16, 41.43], [0.35, 7.68, 40.75], [0.35, 6.16, 38.83], [5.42, 7.68, 37.9], [2.04, 6.16, 36.01], [0.35, 7.67, 35.09], [0.37, 6.15, 33.19], [5.42, 7.65, 32.29], [5.43, 6.17, 30.4], [0.35, 7.71, 29.46], [5.41, 6.16, 41.43], [3.72, 7.68, 40.75], [3.73, 6.16, 38.83], [2.04, 7.68, 37.9], [5.42, 6.16, 36.01], [3.73, 7.67, 35.09], [3.72, 6.15, 33.19], [2.05, 7.66, 32.27], [2.03, 6.15, 30.36], [3.75, 7.67, 29.41], [2.03, 9.2, 41.43], [0.35, 10.72, 40.75], [0.35, 9.2, 38.83], [5.42, 10.72, 37.9], [2.04, 9.2, 36.01], [0.35, 10.71, 35.09], [0.36, 9.19, 33.19], [5.42, 10.72, 32.31], [5.42, 9.2, 30.44], [0.36, 10.71, 29.55], [5.41, 9.2, 41.43], [3.72, 10.72, 40.75], [3.73, 9.2, 38.83], [2.04, 10.72, 37.9], [5.42, 9.2, 36.01], [3.73, 10.71, 35.09], [3.73, 9.19, 33.19], [2.05, 10.72, 32.3], [2.07, 9.18, 30.42], [3.76, 10.75, 29.37], [2.03, 12.24, 41.43], [0.35, 13.76, 40.75], [0.35, 12.24, 38.83], [5.42, 13.76, 37.9], [2.04, 12.24, 36.01], [0.35, 13.75, 35.09], [0.35, 12.24, 33.2], [5.41, 13.77, 32.3], [5.39, 12.27, 30.45], [0.34, 13.77, 29.42], [5.41, 12.24, 41.43], [3.72, 13.76, 40.75], [3.73, 12.24, 38.83], [2.04, 13.76, 37.9], [5.42, 12.24, 36.01], [3.73, 13.75, 35.09], [3.73, 12.24, 33.2], [2.04, 13.76, 32.3], [2.02, 12.24, 30.41], [3.68, 13.79, 29.37]], "largest_force_eV_per_A": 0.238}, "notes_on_the_results": {"warnings": ["TeO₂'s bare levels, and so the dipole, are those of its partly filled plane, and may be far from a real surface's. So may the line-up, where the crystals hardly bond.", "The joined cell has rearranged, moving an atom of O in TeO₂ by 2.1 Å, and another search could end elsewhere.", "The crystals have begun to react or mix, and the values include that. These atoms have lost at least half of their shortest bonds to their own crystal, and are bonded to the other: 2 O of TeO₂ (from Te to P) and 1 Te of TeO₂ (from O to P)."]}, "run_times": ["structure search with the learned potential PET-MAD and D3 (244 atoms): 926 s on 16 vCPUs (AMD EPYC).", "r²SCAN+rVV10 potentials and edges of a bulk crystal in our DFT code (12 atoms): 5 s on 16 vCPUs (AMD EPYC).", "HSE06 band edges of a bulk crystal in our DFT code (12 atoms): 10 s on 16 vCPUs (AMD EPYC).", "r²SCAN+rVV10 relaxation of a slab in our DFT code, 5 runs (100 to 244 atoms): 340 to 3,546 s each on 16 vCPUs (AMD EPYC).", "r²SCAN+rVV10 single point of a slab in our DFT code, 2 runs (244 atoms): 299 to 309 s each on 60 vCPUs (Intel Xeon).", "r²SCAN+rVV10 single point of a slab in our DFT code, 3 runs (100 to 144 atoms): 76 to 210 s each on 16 vCPUs (AMD EPYC)."]}